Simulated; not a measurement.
{"formula": "FrZnF4", "space_group": "I4/mcm", "property": "band gap", "method": {"name": "HSE06, without phonons or spin–orbit coupling, but for the values that name the coupling", "program": "dft", "known_error": "We have no test on such magnets, and in our tests on 44 magnetic insulators of 3d metals HSE06 missed the measured gap by 0.7 eV on average."}, "notes": ["Whether the gap is direct is judged in the zone of the magnetic cell, which is twice as large as the crystal's primitive cell and folds its bands.", "That is with the moments along c, and is only an estimate, since a magnet's band edges may be other states in the two methods.", "The remaining notes are on the crystal's structure and ground state.", "Nearly all the compounds of Fr from which the hull is built are copies of like elements' compounds, so a missing competing phase is likelier than usual.", "r²SCAN can choose the wrong magnetic order, or give one to a crystal that really has none."], "values": {"band_gap_eV": 1.87, "gap_type": "indirect, but nearly direct", "least_direct_gap_eV": 1.88, "band_gap_with_spin_orbit_eV": 1.83, "sizes_of_the_largest_moments_within_atomic_spheres_μB": {"Zn": 0.3, "F": 0.18}}, "structure": {"cell": {"a": 5.698, "c": 12.566}, "sites": [["Fr", "4a", 0, 0, 0.25], ["Zn", "4d", 0, 0.5, 0], ["F", "8g", 0, 0.5, 0.1459], ["F", "8h", 0.2347, 0.7347, 0]], "relaxed_in": "r²SCAN", "starting_structure": "a guess, made by putting other elements into another crystal's structure, with its cell estimated from like compounds, by learned potentials and a fit to DFT's volumes"}, "ground_state": {"method": "r²SCAN", "program": "dft", "energy_above_hull_meV_per_atom": 0, "band_gap_eV": 0.7, "band_gap_with_spin_orbit_eV": 0.66, "magnetic_order": "antiferromagnetic"}, "notes_on_the_results": {"notes": ["The gap with spin–orbit coupling is HSE06's, less the 0.04 eV that the coupling takes from the gap in r²SCAN on this structure.", "The remaining notes are on the crystal's structure and ground state.", "The crystal's relaxation began in space group C2/c with 12 atoms in the primitive cell, and ended within 0.03 Å of the higher symmetry of space group I4/mcm."]}, "run_times": {"this_property": ["HSE06 single point with band energies (24 atoms, 8 k-points, bands at 10 k-points, spin-polarised): 31 s on 32 vCPUs (Intel Xeon)."]}}